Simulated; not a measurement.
{"formula": "PtV4S8", "space_group": "P6_3/mmc", "property": "plasma frequency and Fermi velocity", "method": {"name": "r²SCAN", "program": "The DFT code and BoltzTraP2 26.3.1", "known_error": "In our tests on 28 metals, its plasma frequencies missed the measured ones by 13% in the median and were mostly too high, most of all in the magnets Fe and FeSn, at 1.7 and 2.6 times the measured."}, "notes": ["BoltzTraP2 interpolated the bands from 135 irreducible k-points. The sums over the Fermi surface are at 300 K, without spin–orbit coupling. The plasma frequency is Drude's, unscreened. All electrons are taken to have one mean free path λ, which isn't calculated. Correlations that make electrons heavier are left out.", "These are the figures of the magnetic order that is given, and can change much with that order.", "The remaining notes are on the crystal's structure and ground state.", "Without a U, r²SCAN can turn an insulating sulfide or selenide with moments into a metal, as r²SCAN did GaV₄S₈ in our tests, though most such metals had no gap in HSE06 either.", "r²SCAN can give a metal moments that are too large, or that the real one lacks, and can choose the wrong order."], "values": {"plasma_frequency_eV": 1.86, "rms_fermi_velocity_1e5_m_per_s": 2.28, "resistivity_times_mean_free_path_1e-16_ohm_m2": 34.1, "lowest_plasma_frequency_eV": 1.59, "highest_plasma_frequency_eV": 2.31, "resistivity_times_mean_free_path_along_best_axis_1e-16_ohm_m2": 26.0, "resistivity_times_mean_free_path_along_worst_axis_1e-16_ohm_m2": 40.4}, "structure": {"cell": {"a": 6.422, "c": 11.978}, "sites": [["Pt", "2a", 0, 0, 0], ["V", "2b", 0, 0, 0.25], ["V", "6h", 0.4894, 0.9788, 0.25], ["S", "4f", "1/3", "2/3", 0.1222], ["S", "12k", 0.168, 0.336, 0.6308]], "relaxed_in": "r²SCAN", "starting_structure": "a guess, made by putting other elements into a known structure and scaling its cell"}, "ground_state": {"method": "r²SCAN", "program": "dft", "energy_above_hull_meV_per_atom": 104, "magnetic_order": "antiferromagnetic"}, "notes_on_the_results": {"notes": ["The plasma frequency is 1.59 eV in the ab plane and 2.31 along c, with a root mean square of 1.86. On their own k-mesh, these sums have 0.42 states per eV and atom at the Fermi level.", "The resistivity times λ is 40.4 × 10⁻¹⁶ Ω m² in the ab plane and 26.0 along c, with a harmonic mean of 34.1.", "The remaining notes are on the crystal's structure and ground state.", "Another structure of this formula, one built by analogy in space group P-1, lies 49 meV per atom below the crystal."]}, "run_times": {"this_property": ["r²SCAN single point with band energies, 5 runs (26 atoms, 320 k-points, spin-polarised): from 93 s (bands at 30 k-points) to 12 min (bands at 320 k-points) on 16 vCPUs, summing to 28 min.", "BoltzTraP2, band interpolation and Boltzmann transport, 3 runs (26 atoms, 16 bands): from 4 s (30 irreducible k-points) to 4 s (135 irreducible k-points) on 4 vCPUs (Intel Xeon), summing to 12 s.", "Together these used 7.5 vCPU-hours."]}}